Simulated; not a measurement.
{"what": "One Ar atom of 25 eV hits bare TiN(100), after 11.2 exchanges per nm² of N for 2 O, along the normal, as an ion from a plasma would", "aimed_at": "a point 0.1 Å from the highest Ti atom", "series": "Other records change one of the energy, the projectile, the angle, the aim and the surface.", "method": "Born–Oppenheimer dynamics on r²SCAN forces from plane-wave PAW DFT in VASP, at a cutoff of 400 eV, with the PAW files Ti_sv_GW, N_GW_new, O_GW_new and Ar_GW, one k-point off Γ, Gaussian smearing of 0.2 eV and no dipole correction. Our script moved the atoms by velocity Verlet, with a varying time step. The slab was relaxed in r²SCAN, to forces of 0.04 eV/Å, and starts at rest, with no thermal or zero-point motion. The Ar arrives as a neutral atom with 25 eV far from the surface, and stands for an ion that has been neutralised on its way in. The atoms at the slab's back are on weak springs, with friction and a mass of at least 16 daltons, so that they take up the shock as a deep solid would. Atoms over 4.8 Å to the side of the first contact have a weaker friction, which takes up what would have spread sideways, unless the projectile has touched them or they're off their sites. Spin-polarised states are tried as atoms come loose, but only for H and for those with two or more unpaired electrons when free, and not always for fast ones, which can be taken out from 1 Å beyond a bond's length. If a trial's state is lower, and the atom or group that gains the moment is loose, that gets the difference back as motion, having been pulled back by too high a state. Otherwise the difference is lost. Whatever comes clear of the slab is taken out of the cell, and its energy is corrected for the rest of its way by calculating it and the slab apart. The run ends 60 fs after the last atom had 1 eV or was on its way out, or at a limit of time or steps. It goes on for up to 510 fs after the hardest collision while a halogen, or a projectile heavier than He, is driven in and most of the energy is potential, since it may then rebound. This one first stopped at 312 fs, and was continued in case a displaced atom had been slow only at its turning point. If a bond has changed, an atom other than H is over 2 Å from its place, or the slab has gained or lost an atom, it's then relaxed with its back held, which is a sudden quench.", "surface": "The slab was cut from the bulk crystal, with 4 atomic layers. The lowest 2 are held at the bulk's places. The modified layer is the lowest of 25,589 structures that a search on learned potentials tried, of which r²SCAN+rVV10 in our DFT code relaxed and ranked the best. It needn't be the form that a plasma leaves. For this impact it was repeated sideways, to 2 times the area. The cell is Ti₆₄N₄₈O₃₂, over 143 Å², and 8.5 Å thick. Here only 32 atoms count as its back, and the rest are free.", "known_errors": "This is one trajectory, and no yield or mean. The first collision changes smoothly with the aim and the energy, but what leaves and what damage stays can change wholly with a shift of a few tenths of an Å, as a real surface's vibrations would bring. The surface is undamaged, where one under a plasma is soon disordered. The electrons stay in their ground state, so an ion's neutralisation energy and any heating of the electrons are left out. The usual cells' sizes and frictions were tested with the learned potential NEP89 and a ZBL repulsion, on 780 impacts of Ar at 25 to 75 eV on 13 surfaces, against cells of about 800 to 1,500 atoms, which for the amorphous ones were wider but no deeper. The projectile's fate was the same in 97%, and the energy that it kept differed by a mean 0.4% of the impact's. Where either cell lost an atom off its top, both lost as many in about 70%. The counts of broken bonds differed by 28% of their mean. This sort of impact hasn't been checked against measurements.", "depths": "Depths count down from the host's top, which is the highest atom of its own elements in the slab at rest, outside any loose molecule, and are negative above that. Bonds are judged by distance.", "first_atoms_near_the_line_of_flight_in_r²SCAN": [{"atom": "Ti", "depth_Å": 0.0, "off_the_line_by_Å": 0.1, "bonded_to": "5 O", "its_shortest_bond_Å": 1.8, "Bader_charge_e": 2.13}, {"atom": "O", "depth_Å": -0.41, "off_the_line_by_Å": 1.69, "bonded_to": "3 Ti", "its_shortest_bond_Å": 1.83, "Bader_charge_e": -1.2}, {"atom": "O", "depth_Å": -0.24, "off_the_line_by_Å": 1.87, "bonded_to": "3 Ti", "its_shortest_bond_Å": 1.89, "Bader_charge_e": -1.2}, {"atom": "O", "depth_Å": 1.79, "off_the_line_by_Å": 0.25, "bonded_to": "3 Ti", "its_shortest_bond_Å": 1.8, "Bader_charge_e": -1.17}], "outcome_in_r²SCAN": "The Ar is reflected, and keeps 2.81 eV (11.2% of its energy). Nothing else leaves within 540 fs. No bond is left broken or new.", "the_trajectory_in_r²SCAN": {"fs": 540, "steps": 218, "the_projectile's_greatest_depth_Å": -1.33, "its_closest_approaches_Å": {"O": 2.09, "Ti": 1.53}, "what_came_clear": [{"what": "Ar", "through": "the top", "clear_after_fs": 101, "kinetic_energy_far_away_eV": 2.81, "degrees_from_the_normal": 12, "turned_by_degrees": 168, "cost_of_the_rest_of_its_way_when_taken_out_eV": 0.02}], "greatest_kinetic_energy_of_one_of_the_slab's_atoms_eV": {"Ti": {"in_the_trajectory": 12.34, "from_a_head-on_collision_of_two_free_atoms": 24.8}, "N": {"in_the_trajectory": 1.07, "from_a_head-on_collision_of_two_free_atoms": 19.22}, "O": {"in_the_trajectory": 3.69, "from_a_head-on_collision_of_two_free_atoms": 20.42}}, "where_the_energy_is_at_the_end_eV": {"the_motion_of_all_that_left": 2.81, "the_motion_of_all_that_stayed": 3.71, "potential_energy": 4.33, "taken_up_by_friction": 13.92, "lost_by_the_total's_error": 0.23}, "some_steps": {"columns": ["fs", "the projectile's depth, Å", "its kinetic energy, eV", "its nearest atom, Å", "the slab's kinetic energy, eV", "the potential energy, eV"], "rows": [[1.2, -4.26, 25.02, "O 4.21", 0.0, -0.02], [7.1, -3.61, 25.02, "Ti 3.62", 0.0, -0.04], [13.0, -2.96, 24.98, "Ti 2.97", 0.0, -0.02], [18.9, -2.32, 24.18, "Ti 2.32", 0.01, 0.78], [26.2, -1.6, 13.25, "Ti 1.64", 0.96, 10.76], [28.8, -1.42, 5.23, "Ti 1.53", 4.02, 15.83], [46.7, -1.66, 2.43, "O 2.63", 10.9, 11.69], [63.4, -2.25, 2.82, "O 3.08", 9.19, 12.97], [81.5, -2.91, 2.86, "O 3.47", 8.65, 12.32], [98.3, -3.52, 2.84, "O 3.91", 8.55, 11.75], [138.9, null, null, null, 7.52, 11.17], [517.2, null, null, null, 4.67, 3.87]]}}, "the_hardest_collision": {"about": "The step with the greatest force on the projectile, before anything had left. Its potential energy counts from the slab at rest and the projectile far away, and is a single point in each method on r²SCAN's structures. ", "fs": 28.8, "depth_Å": -1.42, "nearest_atom": "Ti", "distance_Å": 1.53, "r²SCAN_force_eV_per_Å": 54.2, "the_projectile's_kinetic_energy_eV": 5.23, "potential_energy_eV": {"r²SCAN": 15.82, "r²SCAN+rVV10": 15.65, "PBEsol": 15.01, "RPBE": 16.42}, "the_methods'_spread": "1.41 eV, which is 6% of the impact's energy"}, "starting_structure": {"about": "36 atoms at and beneath the first contact, relaxed in r²SCAN. All places are in Cartesian Å, with x and y from the aim, and z from the host's top. The line of flight crosses x = y = 0 at z = 0.00.", "cell": [[8.449, 8.449, 0.0], [-8.449, 8.449, 0.0], [0.0, 0.0, 22.5]], "atoms": ["O -2.76 0.28 0.44", "O 1.95 -4.04 0.41", "O 1.95 4.41 0.41", "O 1.68 -0.21 0.41", "O -2.26 4.04 0.40", "O -0.59 1.77 0.24", "O -0.23 -2.01 0.22", "O 3.66 -1.81 0.23", "O 3.92 2.08 0.21", "Ti 3.94 0.07 0.00", "Ti -4.51 0.07 0.00", "Ti -0.09 -0.03 0.00", "Ti 1.80 -2.24 -0.01", "Ti -2.47 2.20 0.00", "Ti -1.38 -3.25 -0.66", "Ti 2.82 3.27 -0.70", "O -2.49 -2.28 -1.75", "O 1.71 2.27 -1.76", "O -0.37 4.17 -1.77", "O -0.37 -4.28 -1.77", "Ti -0.27 2.15 -1.78", "O -0.22 0.12 -1.79", "O 3.94 -0.12 -1.79", "O -4.51 -0.12 -1.79", "Ti 3.99 -2.15 -1.79", "O 1.92 -2.19 -1.80", "O -2.33 2.16 -1.80", "Ti -2.42 2.12 -3.77", "Ti 1.80 -2.12 -3.78", "Ti -0.27 -0.04 -3.80", "N -0.28 2.12 -3.81", "Ti 1.86 2.11 -3.81", "Ti -2.36 -2.11 -3.82", "N -0.28 -2.11 -3.85", "N 1.84 0.00 -3.87", "N -2.38 0.00 -3.87"]}, "run_times": ["r²SCAN relaxation in VASP (144 atoms): 3,745 s on 32 vCPUs (AMD EPYC).", "single points of a free atom or molecule in VASP, in several spin states (r²SCAN) (1 atoms): 32 s on 16 vCPUs (AMD EPYC).", "a leg of a r²SCAN trajectory in VASP, 5 runs (145 atoms): 11,033 to 12,187 s each on 32 vCPUs (AMD EPYC).", "r²SCAN relaxation in VASP, after an impact (144 atoms): 7,525 s on 32 vCPUs (AMD EPYC).", "single points in VASP (r²SCAN, r²SCAN+rVV10, PBEsol, RPBE), 2 runs (144 to 145 atoms): 1,860 to 2,035 s each on 32 vCPUs (AMD EPYC, Intel Xeon).", "single points of a free atom or molecule in VASP, in several spin states (r²SCAN, r²SCAN+rVV10, PBEsol, RPBE) (1 atoms): 54 s on 16 vCPUs (AMD EPYC).", "r²SCAN single point in VASP, with Bader's charges by critic2 (144 atoms): 1,277 s on 32 vCPUs (AMD EPYC)."]}